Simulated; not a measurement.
{"material": "I-4 Ti₃Ge(100) on Cmcm InBr(010)", "family": "metals on semiconductors and insulators", "design": {"substrate": "InBr", "film": "Ti3Ge", "fit": 1}, "method": "One abrupt interface between two stoichiometric slabs in vacuum, at 0 K, with the film strained to the substrate. Indices are on the axes of each space group's standard setting. Each crystal was relaxed beforehand in r²SCAN+rVV10 in VASP. The learned potential PET-MAD ranked its faces and endings, and with D3 chose the arrangement, and but for magnetic metals and some other magnets set the film's thinning and inner displacements and each slab's far face, which DFT holds as they are. r²SCAN+rVV10 in our DFT code (PAW, 480 eV, dipole correction) relaxed up to 6 Å on each side of the interface, and the same atoms of each slab alone, for up to three pairs of endings. The values are those of the pair with the highest work of separation less the cost of its two cuts, which is the potential's less what the bare slabs gain in DFT. Band edges are those of the unstrained bulk crystals in HSE06, plus any spin–orbit shift from r²SCAN in VASP, lined up by the atoms' potentials in each slab's middle, and followed to the interface along any field there.", "check_against_measurements": {"summary": "The barriers were compared with published measurements on 249 pairs, whatever face was measured and with a pair's two barriers related by its measured gap, and were 0.45 eV off for electrons and 0.53 for holes (root mean square), with the largest misses on wide gaps. Their differences between two substrates under one metal beat predicting none, though for electrons only narrowly without the gaps of over 5 eV, but those between two metals on one substrate didn't: they were 0.44 eV off against 0.38, though 70% of those measured at 0.2 eV or more had the right sign. The works were compared with those of 62 pairs, mostly from liquid drops on ceramics or glass and then raised by 28% (the median by which the solid metals' calculated surface energies exceed their liquids' measured surface tensions), and were 0.76 J/m² too high on average, most of all on nitrides, SiC and diamond, and their differences were worse than predicting none (1.04 against 0.54 J/m²). The dipole is unchecked. Where two metals' barriers were calculated to differ by 0.65 eV or more, the measured difference was typically a third of that, so a ranking of metals is the calculation's, and may not hold in real contacts. The 25 electron barriers that were calculated at 0.6 eV or less, with 1.5 eV or more for holes, were 0.5 eV too low on average. About a fifth of the library was added after this comparison: most of its magnets, ordered alloys and semimetals, every crystal of over 24 atoms, and those with Pr, Nd or a noble gas. Eleven electron barriers with those metals, seven of them Cr's, were then 0.77 eV off, or 0.43 without Cr on BN, which was 2.2 eV too low. Three more were stopped unfinished.", "properties": {"electron barrier": {"bar": "missed, with an error in a change of substrate of 0.63 eV, against a bar of 0.40 and 1.31 for predicting no change", "least_change_taken_as_resolved": "0.65 eV"}, "hole barrier": {"bar": "missed, with an error in a change of substrate of 0.80 eV, against a bar of 0.40 and 1.71 for predicting no change", "least_change_taken_as_resolved": "0.8 eV"}}, "failed": {"a barrier's change between two metals on one substrate": "an error of 0.44 eV, against a bar of 0.40 and 0.38 for predicting no change", "work of separation": "an error in a change of 1.04 J/m², against a bar of 0.45 and 0.54 for predicting no change"}}, "known_limit": "Against measurements of liquid metals on crystals with a gap, this method's works of separation did worse than predicting no change. They are those of ideal, clean faces, and can be many times the measured ones, above all on diamond, SiC and nitrides. Our DFT code often warns that a k-mesh, which is shifted off Γ, lacks the crystal's symmetry. For 107 bulk crystals with that warning, the HSE06 gaps were within 0.1 eV of VASP's. Its effect on the slabs is untested.", "warnings": ["Nothing tests how far the two crystals would react in time, or whether this interface could be grown. Other faces, endings or oxygen contents can give very different values."], "caution": "Some of these results are doubtful; see the notes after them.", "substrate": {"formula": "InBr", "space_group": "Cmcm", "lattice_lengths_A": [4.499, 12.216, 4.54], "face": "(010)", "cells_in_the_ending": 1, "outer_planes_before_relaxing": "In, Br at 0.6 Å, Br at 3.0 Å", "on_the_relaxed_bare_face": "each element's outermost atom lies at a depth of 0.0 Å for In and 0.6 Å for Br", "hse06_gap_eV": 1.31, "r2scan_rvv10_gap_without_spin_orbit_coupling_eV": 1.1, "spin_orbit_coupling_included": true, "bare_ionisation_energy_eV": 4.47, "bare_electron_affinity_eV": 3.17}, "film": {"formula": "Ti3Ge", "space_group": "I-4", "lattice_lengths_A": [10.184, 10.184, 5.129], "face": "(100)", "cells_in_the_ending": 1, "outer_planes_before_relaxing": "Ti₂, TiGe at 0.8 Å, TiGe at 1.4 Å, Ti₂ at 2.1 Å", "on_the_relaxed_bare_face": "each element's outermost atom lies at a depth of 0.0 Å for Ti and 0.2 Å for Ge", "note": "The lattice lengths are the unstrained crystal's, and the bare levels the strained film's.", "bare_work_function_eV": 3.47}, "fit": "2 cells of Ti₃Ge(100) on 5 of InBr(010), with [010] along [201], in 102.1 Å² and 176 atoms; the film is strained by −0.8% and −1.5% in the plane and +0.9% along its normal", "values": {"electron_barrier_eV": 0.74, "hole_barrier_eV": 0.57, "work_of_separation_J_per_m2": 1.53, "shortest_distance_across_A": 2.51, "interface_dipole_eV": -0.43}, "standard_errors": {"work_of_separation_J_per_m2": 0.06, "electron_barrier_eV": 0.22, "hole_barrier_eV": 0.22, "interface_dipole_eV": 0.39, "shortest_distance_across_A": 0.02}, "definitions": {"electron_barrier_eV": "The substrate's conduction edge less the Fermi level.", "hole_barrier_eV": "The Fermi level less the substrate's valence edge.", "work_of_separation_J_per_m2": "The energy to part the interface into two relaxed slabs, with the film still strained.", "shortest_distance_across_A": "The shortest distance between an atom of the substrate and one of the film.", "interface_dipole_eV": "How far joining raises the film's levels against the substrate's, from where a common vacuum level puts them.", "standard_errors": "Rough allowances for tied endings, a field in a slab, charge in r²SCAN's bands or a semimetal's gap on the k-mesh. They aren't statistical, and leave out the method's own error."}, "search": ["the learned potential PET-MAD, with D3's dispersion, relaxed 30 placings of 3 pairs of endings, and has a work of separation of 1.62 J/m² for this one", "InBr ends, before relaxing and in one cell of its face, in In, Br at 0.6 Å, Br at 3.0 Å", "Ti₃Ge ends, before relaxing and in one cell of its face, in Ti₂, TiGe at 0.8 Å, TiGe at 1.4 Å, Ti₂ at 2.1 Å"], "other_endings": ["in the same DFT with Ti₃Ge ending in TiGe, Ti₂ at 0.7 Å, Ti at 1.2 Å, TiGe at 1.7 Å, which ranks 0.03 J/m² behind: electron barrier 0.39 eV, hole barrier 0.91 eV, dipole +0.35 eV and work of separation 1.41 J/m², with a bare work function of 3.90 eV for Ti₃Ge and Ti–Br nearest across (its joined cell's furthest atom, of In, moved 2.65 Å; less sure, for a rearranged joined cell and the start of a reaction or of mixing)", "in the same DFT with Ti₃Ge ending in Ti, TiGe at 0.5 Å, Ti at 0.7 Å, TiGe at 1.5 Å, which ranks 0.04 J/m² behind: electron barrier 0.29 eV, hole barrier 1.02 eV, dipole +0.13 eV and work of separation 1.49 J/m², with a bare work function of 3.58 eV for Ti₃Ge and Ti–Br nearest across (its joined cell's furthest atom, of In, moved 1.98 Å; less sure, for a rearranged joined cell and the start of a reaction or of mixing)", "another pair of endings ties with the first, in this ranking or in the potential's alone, so its values could have come first"], "bonding": "shortest distance across 2.51 Å (Ti–Br, the film's atom first); contacts within 1.17 times their covalent radii and 0.7 Å of both atoms' shortest: Ti–Br 9.8 per nm² at 2.51–2.92 Å, Ge–In 5.9 per nm² at 2.68–2.92 Å, Ti–In 19.6 per nm² at 2.80–3.44 Å", "structure": {"cell_A": [[-8.998, 4.54, 0.0], [-4.499, -9.08, 0.0], [0.0, 0.0, 51.84]], "symbols": "In Br Br In In Br Br In In Br Br In In Br Br In In Br Br In In Br Br In In Br Br In In Br Br In In Br Br In In Br Br In In Br Br In In Br Br In In Br Br In In Br Br In In Br Br In In Br Br In In Br Br In In Br Br In In Br Br In In Br Br In Ti Ti Ge Ti Ti Ge Ti Ti Ti Ti Ge Ti Ti Ge Ti Ti Ti Ti Ge Ti Ti Ge Ti Ti Ti Ti Ge Ti Ti Ge Ti Ti Ti Ti Ge Ti Ti Ge Ti Ti Ti Ti Ge Ti Ti Ge Ti Ti Ti Ti Ge Ti Ti Ge Ti Ti Ti Ti Ge Ti Ti Ge Ti Ti Ti Ti Ge Ti Ti Ge Ti Ti Ti Ti Ge Ti Ti Ge Ti Ti Ti Ti Ge Ti Ti Ge Ti Ti Ti Ti Ge Ti Ti Ge Ti Ti", "substrate_atoms": 80, "positions_from_the_learned_potential_A": [[-4.5, -1.14, 6.66], [-6.75, -3.4, 7.24], [-9.0, -1.13, 9.65], [-6.75, -3.4, 10.23], [-6.75, -1.14, 12.8], [-9.0, -3.4, 13.39], [-6.75, -1.14, 15.78], [-9.0, -3.4, 16.38], [-4.5, -1.14, 18.91], [-6.75, -3.4, 19.5], [-9.0, -1.14, 21.89], [-6.75, -3.4, 22.49], [-6.99, -1.07, 24.88], [-9.04, -3.39, 25.59], [-8.15, -0.44, 29.04], [-7.44, -3.46, 29.86], [-9.0, -5.68, 6.66], [-6.75, 1.14, 7.24], [-9.0, 3.41, 9.65], [-6.75, 1.14, 10.23], [-6.75, 3.4, 12.8], [-9.0, 1.14, 13.39], [-11.25, -5.67, 15.78], [-9.0, 1.14, 16.38], [-9.0, -5.67, 18.91], [-6.75, 1.14, 19.5], [-9.0, 3.4, 21.89], [-6.75, 1.14, 22.49], [-6.71, 3.06, 26.85], [-8.99, 1.15, 25.59], [-11.19, -3.0, 28.59], [-8.45, 2.3, 29.74], [-9.0, 3.4, 6.66], [-2.25, -3.4, 7.24], [-4.5, -1.13, 9.65], [-2.25, -3.4, 10.23], [-2.25, -1.14, 12.8], [-4.5, -3.4, 13.39], [-2.25, -1.14, 15.78], [-4.5, -3.4, 16.38], [-9.0, 3.4, 18.91], [-2.25, -3.4, 19.5], [-4.5, -1.14, 21.89], [-2.25, -3.4, 22.49], [-1.97, -1.16, 24.82], [-4.84, -3.01, 26.15], [-2.14, -0.94, 27.8], [-5.13, -2.1, 28.65], [-4.5, -5.68, 6.66], [-6.75, -7.94, 7.24], [-9.0, -5.67, 9.65], [-6.75, -7.94, 10.23], [-6.75, -5.67, 12.8], [-4.5, 1.14, 13.39], [-6.75, -5.67, 15.78], [-4.5, 1.14, 16.38], [-4.5, -5.67, 18.91], [-6.75, -7.94, 19.5], [-9.0, -5.67, 21.89], [-6.75, -7.94, 22.49], [-7.04, -5.8, 25.09], [-4.49, 1.14, 25.52], [-5.85, -6.16, 28.5], [-4.96, 1.58, 29.86], [-9.0, -1.14, 6.66], [-11.25, -3.4, 7.24], [-4.5, -5.67, 9.65], [-11.25, -3.4, 10.23], [-11.25, -1.14, 12.8], [-4.5, -7.94, 13.39], [-11.25, -1.14, 15.78], [-4.5, -7.94, 16.38], [-9.0, -1.14, 18.91], [-11.25, -3.4, 19.5], [-4.5, -5.67, 21.89], [-11.25, -3.4, 22.49], [-11.3, -1.43, 25.23], [-4.43, -8.14, 25.43], [-2.6, -4.29, 28.7], [-5.23, -8.63, 29.58], [-10.48, 1.52, 45.18], [-6.56, -7.66, 44.84], [-0.45, -0.69, 44.94], [-7.24, 1.11, 44.52], [-9.32, -0.54, 43.85], [-5.48, -0.88, 44.09], [-2.75, -1.1, 43.62], [-4.45, 1.41, 43.23], [-9.18, 1.98, 42.79], [-2.81, -3.69, 42.62], [-6.67, 2.21, 42.11], [-7.17, -0.32, 42.03], [-4.63, -1.62, 41.55], [-2.91, 0.32, 41.39], [-9.89, -0.1, 40.87], [-1.65, -1.82, 40.63], [-4.92, 1.58, 40.3], [-7.87, 1.5, 39.87], [-6.15, -0.62, 39.62], [-3.6, -3.43, 39.52], [-3.63, -0.58, 38.85], [-8.87, 3.58, 38.76], [-10.64, -5.62, 38.49], [-10.09, 1.32, 38.09], [-8.04, -7.13, 37.72], [-6.19, 0.88, 37.49], [-3.32, -2.34, 37.0], [-1.58, -0.34, 36.9], [-8.0, 2.91, 36.34], [-8.54, 0.32, 36.24], [-4.3, -0.1, 35.78], [-9.52, -6.37, 35.49], [-1.56, -2.94, 35.15], [-6.76, -7.62, 34.75], [-0.52, -0.62, 34.44], [-7.04, 1.19, 34.33], [-9.23, -0.54, 33.66], [-5.63, -0.91, 33.67], [-2.85, -1.08, 33.4], [-4.49, 1.32, 32.93], [-9.28, 2.0, 32.52], [-2.79, -3.68, 32.52], [-6.71, 2.3, 31.88], [-7.21, -0.28, 31.6], [-4.77, -1.48, 31.31], [-2.86, 0.27, 31.2], [-10.08, -0.24, 30.77], [-2.42, -2.19, 30.26], [-12.73, -3.02, 45.18], [-4.31, -3.12, 44.84], [-2.7, -5.23, 44.94], [-9.49, -3.43, 44.52], [-11.57, -5.08, 43.85], [-7.73, -5.42, 44.09], [-5.0, -5.64, 43.62], [-6.7, -3.13, 43.23], [-11.43, -2.56, 42.79], [-5.05, -8.23, 42.62], [-8.92, -2.33, 42.11], [-9.42, -4.86, 42.03], [-6.88, -6.16, 41.55], [-5.16, -4.22, 41.39], [-12.14, -4.64, 40.87], [-3.9, -6.36, 40.63], [-7.17, -2.96, 40.3], [-10.12, -3.04, 39.87], [-8.4, -5.16, 39.62], [-5.85, -7.97, 39.52], [-5.88, -5.12, 38.85], [-11.12, -0.96, 38.76], [-8.39, -1.08, 38.49], [-12.34, -3.22, 38.09], [-5.79, -2.59, 37.72], [-8.44, -3.66, 37.49], [-5.57, -6.88, 37.0], [-3.83, -4.88, 36.9], [-10.25, -1.63, 36.34], [-10.79, -4.22, 36.24], [-6.53, -4.65, 35.79], [-7.29, -1.84, 35.56], [-3.83, -7.49, 35.16], [-4.56, -3.01, 34.76], [-2.79, -5.14, 34.56], [-9.18, -3.45, 34.39], [-11.49, -5.04, 33.69], [-7.68, -5.54, 33.63], [-5.02, -5.64, 33.38], [-6.77, -3.19, 32.95], [-11.43, -2.38, 32.66], [-4.91, -8.15, 32.35], [-9.0, -2.37, 31.89], [-9.27, -4.92, 31.81], [-6.81, -6.15, 31.14], [-5.04, -4.07, 31.31], [-11.6, -4.32, 30.69], [-3.82, -6.09, 30.38]], "relaxed_positions_A": [[-4.5, -1.14, 6.66], [-6.75, -3.4, 7.24], [-9.0, -1.13, 9.65], [-6.75, -3.4, 10.23], [-6.75, -1.14, 12.8], [-9.0, -3.4, 13.39], [-6.75, -1.14, 15.78], [-9.0, -3.4, 16.38], [-4.5, -1.14, 18.91], [-6.75, -3.4, 19.5], [-9.0, -1.14, 21.89], [-6.75, -3.4, 22.49], [-6.98, -1.08, 24.86], [-8.98, -3.41, 25.59], [-8.14, -0.4, 28.96], [-7.55, -3.59, 29.75], [-9.0, -5.68, 6.66], [-6.75, 1.14, 7.24], [-9.0, 3.41, 9.65], [-6.75, 1.14, 10.23], [-6.75, 3.4, 12.8], [-9.0, 1.14, 13.39], [-11.25, -5.67, 15.78], [-9.0, 1.14, 16.38], [-9.0, -5.67, 18.91], [-6.75, 1.14, 19.5], [-9.0, 3.4, 21.89], [-6.75, 1.14, 22.49], [-6.75, 3.04, 26.82], [-9.0, 1.15, 25.57], [-11.2, -3.08, 28.47], [-8.45, 2.27, 29.72], [-9.0, 3.4, 6.66], [-2.25, -3.4, 7.24], [-4.5, -1.13, 9.65], [-2.25, -3.4, 10.23], [-2.25, -1.14, 12.8], [-4.5, -3.4, 13.39], [-2.25, -1.14, 15.78], [-4.5, -3.4, 16.38], [-9.0, 3.4, 18.91], [-2.25, -3.4, 19.5], [-4.5, -1.14, 21.89], [-2.25, -3.4, 22.49], [-1.96, -1.18, 24.83], [-4.82, -3.02, 26.09], [-2.14, -0.93, 27.79], [-5.2, -2.22, 28.63], [-4.5, -5.68, 6.66], [-6.75, -7.94, 7.24], [-9.0, -5.67, 9.65], [-6.75, -7.94, 10.23], [-6.75, -5.67, 12.8], [-4.5, 1.14, 13.39], [-6.75, -5.67, 15.78], [-4.5, 1.14, 16.38], [-4.5, -5.67, 18.91], [-6.75, -7.94, 19.5], [-9.0, -5.67, 21.89], [-6.75, -7.94, 22.49], [-7.03, -5.81, 25.08], [-4.52, 1.19, 25.59], [-5.84, -6.25, 28.42], [-4.93, 1.64, 29.83], [-9.0, -1.14, 6.66], [-11.25, -3.4, 7.24], [-4.5, -5.67, 9.65], [-11.25, -3.4, 10.23], [-11.25, -1.14, 12.8], [-4.5, -7.94, 13.39], [-11.25, -1.14, 15.78], [-4.5, -7.94, 16.38], [-9.0, -1.14, 18.91], [-11.25, -3.4, 19.5], [-4.5, -5.67, 21.89], [-11.25, -3.4, 22.49], [-11.29, -1.51, 25.25], [-4.39, -8.22, 25.41], [-2.6, -4.35, 28.66], [-5.2, -8.67, 29.61], [-10.49, 1.55, 45.16], [-6.58, -7.63, 44.82], [-0.47, -0.66, 44.91], [-7.25, 1.15, 44.5], [-9.34, -0.51, 43.82], [-5.5, -0.85, 44.07], [-2.76, -1.07, 43.59], [-4.46, 1.44, 43.21], [-9.19, 2.01, 42.77], [-2.82, -3.66, 42.59], [-6.69, 2.24, 42.09], [-7.18, -0.29, 42.01], [-4.64, -1.58, 41.53], [-2.93, 0.35, 41.37], [-9.9, -0.06, 40.84], [-1.66, -1.79, 40.6], [-4.94, 1.61, 40.27], [-7.89, 1.53, 39.85], [-6.16, -0.59, 39.6], [-3.61, -3.4, 39.49], [-3.65, -0.55, 38.83], [-8.88, 3.61, 38.74], [-10.65, -5.59, 38.47], [-10.1, 1.35, 38.07], [-8.06, -7.1, 37.7], [-6.21, 0.91, 37.46], [-3.33, -2.31, 36.97], [-1.59, -0.31, 36.88], [-8.02, 2.94, 36.32], [-8.55, 0.35, 36.22], [-4.31, -0.07, 35.75], [-9.52, -6.33, 35.45], [-1.58, -2.91, 35.12], [-6.76, -7.6, 34.71], [-0.53, -0.6, 34.44], [-7.04, 1.22, 34.31], [-9.25, -0.49, 33.61], [-5.66, -0.88, 33.63], [-2.89, -1.08, 33.41], [-4.5, 1.35, 32.93], [-9.29, 2.05, 32.51], [-2.8, -3.64, 32.52], [-6.71, 2.33, 31.86], [-7.23, -0.22, 31.58], [-4.76, -1.47, 31.29], [-2.84, 0.3, 31.22], [-10.09, -0.23, 30.76], [-2.45, -2.21, 30.25], [-12.74, -2.99, 45.16], [-4.33, -3.09, 44.82], [-2.72, -5.2, 44.91], [-9.5, -3.39, 44.5], [-11.59, -5.05, 43.82], [-7.75, -5.39, 44.07], [-5.01, -5.61, 43.59], [-6.71, -3.1, 43.21], [-11.44, -2.53, 42.77], [-5.07, -8.2, 42.59], [-8.94, -2.3, 42.09], [-9.43, -4.83, 42.01], [-6.89, -6.12, 41.53], [-5.18, -4.19, 41.37], [-12.15, -4.6, 40.84], [-3.91, -6.33, 40.6], [-7.19, -2.93, 40.27], [-10.13, -3.01, 39.85], [-8.41, -5.13, 39.6], [-5.86, -7.94, 39.49], [-5.9, -5.09, 38.83], [-11.13, -0.93, 38.74], [-8.4, -1.05, 38.47], [-12.35, -3.19, 38.07], [-5.81, -2.56, 37.7], [-8.46, -3.63, 37.46], [-5.58, -6.85, 36.97], [-3.84, -4.85, 36.88], [-10.27, -1.6, 36.32], [-10.8, -4.19, 36.22], [-6.54, -4.63, 35.77], [-7.3, -1.82, 35.54], [-3.86, -7.46, 35.12], [-4.59, -2.99, 34.73], [-2.79, -5.11, 34.55], [-9.16, -3.43, 34.39], [-11.51, -4.99, 33.66], [-7.66, -5.51, 33.6], [-5.02, -5.59, 33.33], [-6.75, -3.16, 32.91], [-11.42, -2.36, 32.65], [-4.87, -8.09, 32.37], [-8.97, -2.36, 31.84], [-9.28, -4.91, 31.83], [-6.78, -6.15, 31.09], [-5.05, -4.03, 31.2], [-11.59, -4.28, 30.64], [-3.82, -6.13, 30.38]], "largest_force_eV_per_A": 0.021}, "notes_on_the_results": {"warnings": ["The joined cell has rearranged, moving an atom of Br in InBr by 2.6 Å, and another search could end elsewhere.", "The crystals have begun to react or mix, and the values include that. These atoms have lost at least half of their shortest bonds to their own crystal, and are bonded to the other: 3 In of InBr (from Br to Ge) and 1 Br of InBr (from In to Ti)."]}, "run_times": ["structure search with the learned potential PET-MAD and D3 (176 atoms): 474 s on 16 vCPUs (AMD EPYC).", "r²SCAN+rVV10 potentials and edges of a bulk crystal in our DFT code (4 atoms): 7 s on 16 vCPUs (AMD EPYC).", "HSE06 band edges of a bulk crystal in our DFT code (4 atoms): 8 s on 16 vCPUs (AMD EPYC).", "r²SCAN+rVV10 relaxation of a slab in our DFT code, 7 runs (80 to 176 atoms): 33 to 846 s each on 16 vCPUs (AMD EPYC).", "r²SCAN+rVV10 single point of a slab in our DFT code, 3 runs (176 atoms): 273 to 355 s each on 60 vCPUs (AMD EPYC).", "r²SCAN+rVV10 single point of a slab in our DFT code, 4 runs (80 to 96 atoms): 100 to 203 s each on 16 vCPUs (AMD EPYC)."]}